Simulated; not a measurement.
{"formula": "Cs6PbS4", "space_group": "P6_3mc", "property": "band gap", "method": {"name": "HSE06, without phonons or spin–orbit coupling, but for the values that name the coupling", "program": "dft", "known_error": "In our tests on 150 semiconductors to which it gave 1 to 4 eV, HSE06 missed the measured gap by 0.3 eV on average, and was up to about 1 eV too narrow in ionic ones."}, "notes": ["The change that spin–orbit coupling makes to the gap is from HSE06 made self-consistent with it.", "In our tests on 16 gaps under 4 eV, HSE06 with the coupling was 0.2 eV narrower than measured on average, and it can be 1 eV narrower in an ionic crystal."], "values": {"band_gap_eV": 2.51, "gap_type": "indirect, but nearly direct", "valence_top_at": "H", "conduction_bottom_at": "K", "least_direct_gap_eV": 2.53, "least_direct_gap_at": "K", "band_gap_with_spin_orbit_eV": 2.41, "least_direct_gap_with_spin_orbit_eV": 2.42}, "structure": {"cell": {"a": 11.214, "c": 7.949}, "sites": [["Cs", "6c", 0.1477, 0.8523, 0], ["Cs", "6c", 0.4731, 0.5269, 0.3039], ["Pb", "2b", "1/3", "2/3", 0.6754], ["S", "2b", "1/3", "2/3", 0.0205], ["S", "6c", 0.1898, 0.8102, 0.5804]], "relaxed_in": "r²SCAN+rVV10", "starting_structure": "a guess, made by putting other elements into another crystal's structure, and relaxing or resizing it with learned potentials"}, "ground_state": {"method": "r²SCAN+rVV10", "program": "dft", "energy_above_hull_meV_per_atom": 0, "band_gap_eV": 1.94, "band_gap_with_spin_orbit_eV": 1.87, "magnetic_order": "none"}, "run_times": {"this_property": ["HSE06 single point with band energies, 2 runs (22 atoms, 12 k-points): 39 s (bands at 4 k-points) and 50 s (bands at 2 k-points) on 32 vCPUs (Intel Xeon).", "HSE06+SOC single point with band energies (22 atoms, 12 k-points, bands at 2 k-points): 14 min on 32 vCPUs (Intel Xeon).", "Together these used 8.3 vCPU-hours."]}}